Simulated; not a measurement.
{"property": "energy of slip along a plane", "host": "Ge", "host_structure": "hexagonal-diamond", "slip": "slip by 1/3[-1 -1 2 3] on (1 1 -2 2)", "series": ["The slip by 1/3[-1 -1 2 3] on (1 1 -2 2) in hexagonal-diamond crystals", "Slip in hexagonal-diamond Ge"], "definition": "It's the generalised stacking-fault energy: the excess over the perfect crystal, for each unit of area, as the crystal above a plane slips on that below. Its highest value is the unstable fault energy, and isn't a dislocation's Peierls barrier. On the straight path the atoms and the cell relax only along the normal. On the free path they also relax sideways, at right angles to the vector. No atom relaxes along the vector, and the plane keeps its smallest cell, so a lower route may exist. Where the plane has unlike gaps between its layers of atoms, the curve is for one of them, which the structure shows.", "method": "r²SCAN, with plane waves and PAW, in a leaning periodic cell of 52 atoms with no vacuum, and one slip plane in its 22 Å. The learned potential PET-MAD mapped 187 shifts, up to 2.7 Å to either side of the straight path. Its lowest route gave the free path's starts. The plane waves faded out smoothly about a cutoff of 360 eV, with Gaussian smearing of 0.05 eV, and energies are taken to zero width. It was relaxed on 4×4×1 k-points, and its energy is on 7×6×1 (generalised). The DFT code's search for lower electronic states ran on each final structure, and included magnetic ones. HSE06, PBEsol and LDA repeated the highest points as single points on r²SCAN's structures, at 300, 300 and 300 eV. The structures were scaled by 1.000 for PBEsol and 0.990 for LDA, which brings the pure host to that functional's own volume. HSE06 took the coarser mesh, and its energies add r²SCAN's change from that to the finer one. There is no spin–orbit coupling, and no vibration or temperature. Neighbours are listed out to 2.99 Å, or to 1.22 times the nearest one's distance if that is more.", "known_errors": "The energy of slip hasn't been checked against measurements. Cells half as long again moved six curves' tops by 0.3% on average. A search on a wider grid, with about four times the points, found no lower unbroken path for any of 20 curves drawn at random.", "doubts": ["Some of these results are doubtful; see the notes after them."], "geometry_r2SCAN": {"vector_in_the_printed_cells_ang": [0.0, 7.72, 0.0], "its_length_ang": 7.72, "gap_between_the_atomic_planes_ang": 1.279}, "straight_path": {"highest_energy_mJ_per_m2": {"r2SCAN": 1958, "HSE06": 2029, "PBEsol": 1743, "LDA": 1827}, "agreement": "The methods agree on the sign. They span 286, or 15% of their mean size.", "its_share_of_the_vector": 0.75, "steepest_slope_r2SCAN_GPa": 20.53, "curve_r2SCAN": {"share_of_the_vector": [0.062, 0.125, 0.188, 0.25, 0.312, 0.375, 0.438, 0.5, 0.562, 0.625, 0.688, 0.75, 0.812, 0.875, 0.938], "energy_mJ_per_m2": [479, 1087, 1415, 1522, 1432, 1188, 755, 915, 1304, 1592, 1846, 1958, 1874, 1487, 589], "restoring_stress_GPa": [15.02, 9.14, 4.74, 0.13, -3.39, -7.58, -5.66, 9.74, 6.07, 5.7, 4.13, 0.58, -4.21, -13.63, -20.27], "expansion_along_the_normal_ang": [0.13, 0.34, 0.46, 0.55, 0.5, 0.34, 0.19, 0.26, 0.45, 0.58, 0.68, 0.73, 0.65, 0.42, 0.12], "gap_on_the_mesh_eV": [0.43, 0.0, 0.0, 0.0, 0.0, 0.02, 0.06, 0.03, 0.0, 0.0, 0.0, 0.0, 0.0, 0.0, 0.13], "shortest_distance_across_the_plane_ang": ["Ge–Ge 2.27", "Ge–Ge 2.27", "Ge–Ge 2.27", "Ge–Ge 2.31", "Ge–Ge 2.33", "Ge–Ge 2.33", "Ge–Ge 2.43", "Ge–Ge 2.34", "Ge–Ge 2.31", "Ge–Ge 2.29", "Ge–Ge 2.29", "Ge–Ge 2.32", "Ge–Ge 2.31", "Ge–Ge 2.27", "Ge–Ge 2.25"]}, "at_the_highest_point_r2SCAN": {"on_the_coarser_mesh_mJ_per_m2": 1955, "nearest_inequivalent_atoms": [{"element": "Ge", "height_ang": -4.8, "neighbours_ang": "1 Ge at 2.438, 1 Ge at 2.467, 1 Ge at 2.479, 1 Ge at 2.484", "bader_charge_e": -0.01}, {"element": "Ge", "height_ang": -4.46, "neighbours_ang": "3 Ge at 2.439, 1 Ge at 2.455", "bader_charge_e": 0.02}, {"element": "Ge", "height_ang": -3.21, "neighbours_ang": "1 Ge at 2.381, 1 Ge at 2.437, 1 Ge at 2.455, 1 Ge at 2.485", "bader_charge_e": 0.0}, {"element": "Ge", "height_ang": -2.63, "neighbours_ang": "1 Ge at 2.479, 1 Ge at 2.485, 1 Ge at 2.529, 1 Ge at 2.546", "bader_charge_e": 0.01}, {"element": "Ge", "height_ang": -1.21, "neighbours_ang": "1 Ge at 2.415, 1 Ge at 2.529, 1 Ge at 2.546, 1 Ge at 2.900", "bader_charge_e": 0.02}, {"element": "Ge", "height_ang": -1.15, "neighbours_ang": "1 Ge at 2.315, 1 Ge at 2.383, 1 Ge at 2.415", "bader_charge_e": -0.04}], "cell_ang": [[6.922, 0.0, 0.0], [0.0, 7.72, 0.0], [-3.461, 0.06, 22.956]], "atoms_ang": ["Ge 4.615 2.122 0.731", "Ge 5.769 5.982 0.731", "Ge 1.154 6.693 1.186", "Ge 2.307 2.834 1.186", "Ge 1.154 1.087 2.470", "Ge 2.307 4.947 2.470", "Ge 4.615 5.659 2.868", "Ge 5.769 1.799 2.868", "Ge 4.615 0.053 4.137", "Ge 5.769 3.912 4.137", "Ge 1.154 4.624 4.623", "Ge 2.307 0.764 4.623", "Ge 1.154 6.738 5.929", "Ge 2.307 2.878 5.929", "Ge 4.615 3.590 6.264", "Ge 5.769 7.449 6.264", "Ge 4.615 5.703 7.512", "Ge 5.769 1.843 7.514", "Ge 1.154 2.555 8.099", "Ge 2.307 6.415 8.099", "Ge 1.154 4.669 9.519", "Ge 2.307 0.809 9.520", "Ge 4.615 1.520 9.574", "Ge -1.154 5.380 9.570", "Ge 4.615 1.704 11.882", "Ge -1.154 5.564 11.878", "Ge 1.154 6.276 11.932", "Ge 2.307 2.416 11.933", "Ge 1.154 0.669 13.353", "Ge 2.307 4.529 13.353", "Ge 4.615 5.241 13.938", "Ge -1.154 1.381 13.940", "Ge 4.615 7.355 15.188", "Ge -1.154 3.495 15.188", "Ge 1.154 4.206 15.523", "Ge 2.307 0.347 15.523", "Ge 1.154 6.320 16.829", "Ge 2.307 2.460 16.829", "Ge -2.307 3.172 17.315", "Ge -1.154 7.032 17.315", "Ge -2.307 5.285 18.584", "Ge -1.154 1.426 18.584", "Ge 1.154 2.137 18.982", "Ge 2.307 5.997 18.982", "Ge 1.154 4.251 20.266", "Ge 2.307 0.391 20.266", "Ge -2.307 1.103 20.721", "Ge -1.154 4.962 20.721", "Ge -2.307 3.216 21.998", "Ge -1.154 7.076 21.997", "Ge 1.154 0.068 22.411", "Ge 2.307 3.928 22.410"]}}, "free_path": "It leapt 3.5 Å sideways between two points, past a ridge that wasn't calculated, so it gives no barrier.", "perfect_crystal_r2SCAN": {"space_group": "P6_3/mmc (194)", "unstrained_cell_to_which_the_indices_refer": {"a_ang": 3.997, "b_ang": 3.997, "c_ang": 6.604, "alpha": 90.0, "beta": 90.0, "gamma": 120.0}, "bulk_modulus_at_fixed_shape_and_sites_GPa": 72, "unstrained_gap_eV": 0.1, "atoms": [{"element": "Ge", "neighbours_ang": "3 Ge at 2.453, 1 Ge at 2.470", "bader_charge_e": 0.0}]}, "notes_on_the_results": {"doubts": ["In HSE06 the DFT code warned of gap_may_close. That is a numerical caution on a cell with little or no gap, and not a finding."]}, "run_times": ["r²SCAN relaxation of the perfect crystal, in the DFT code (4 atoms): 14 s on 8 vCPUs (AMD EPYC).", "a search of paths of slip on the learned potential PET-MAD (32 atoms): 49 s on 16 vCPUs (Intel Xeon).", "r²SCAN single points of the perfect crystal, in the DFT code (52 atoms): 412 s on 8 vCPUs (Intel Xeon).", "r²SCAN relaxations and single points along a slip, in the DFT code, 31 runs (52 atoms): 189 to 3,190 s each on 16 vCPUs (AMD EPYC, AMD EPYC 9755, Intel Xeon, Intel Xeon 6975P-C, Intel Xeon Platinum 8375C).", "HSE06 single points on r²SCAN's structures, in the DFT code (52 atoms): 1,202 s on 16 vCPUs (Intel Xeon 6975P-C).", "PBEsol search for the perfect crystal's volume, in the DFT code (4 atoms): 8 s on 8 vCPUs (Intel Xeon).", "PBEsol single points on r²SCAN's structures, in the DFT code (52 atoms): 231 s on 16 vCPUs (AMD EPYC 9755).", "LDA search for the perfect crystal's volume, in the DFT code (4 atoms): 8 s on 8 vCPUs (Intel Xeon).", "LDA single points on r²SCAN's structures, in the DFT code (52 atoms): 468 s on 16 vCPUs (AMD EPYC)."]}